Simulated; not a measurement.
{"material": "P-4m2 AlInAs₂(100) [zincblende (110)] on P2₁/c La₂SiO₅(10-1)", "family": "junctions of semiconductors and insulators", "design": {"substrate": "La2SiO5", "film": "AlInAs2", "fit": 1}, "method": "One abrupt interface between two stoichiometric slabs in vacuum, at 0 K, with the film strained to the substrate. Indices are on the axes of each space group's standard setting. Each crystal was relaxed beforehand in r²SCAN+rVV10 in VASP. The learned potential PET-MAD ranked its faces and endings, and with D3 chose the arrangement, and but for magnetic metals and some other magnets set the film's thinning and inner displacements and each slab's far face, which DFT holds as they are. r²SCAN+rVV10 in our DFT code (PAW, 480 eV, dipole correction) relaxed up to 6 Å on each side of the interface, and the same atoms of each slab alone, for up to three pairs of endings. The values are those of the pair with the highest work of separation less the cost of its two cuts, which is the potential's less what the bare slabs gain in DFT. Band edges are those of the unstrained bulk crystals in HSE06, plus any spin–orbit shift from r²SCAN in VASP, lined up by the atoms' potentials in each slab's middle, and followed to the interface along any field there.", "check_against_measurements": {"summary": "The valence offsets were compared with published measurements on 103 pairs, whatever face was measured, and the conduction offsets on 40, many of them derived from measured gaps. They were 0.91 and 0.93 eV off (root mean square). Half of the valence offsets were within 0.38 eV, but 19 missed by over 1 eV, and the worst by 3.9 eV. Sorted afterwards, those with a face that is said to be made neutral by a partly filled plane, or with a warning of a field, did no better than predicting no change, and those with a gap of over 6 eV were about 1.2 eV off. The work and the dipole are unchecked. About a fifth of the library was added after this comparison: most of its magnets, ordered alloys and semimetals, every crystal of over 24 atoms, and those with Pr, Nd or a noble gas.", "properties": {"valence offset": {"bar": "missed, with a mean error in a change of 0.92 eV, against a bar of 0.35 and 1.76 for predicting no change", "least_change_taken_as_resolved": "0.95 eV"}, "conduction offset": {"bar": "missed, with a mean error in a change of 0.70 eV, against a bar of 0.35 and 1.42 for predicting no change", "least_change_taken_as_resolved": "0.95 eV"}}}, "warnings": ["Under this face, AlInAs₂'s ordered cell has planes with unlike shares of In and Al, where a random alloy's are alike. So its bare levels and the values belong to this ordering and ending, and needn't be the alloy's.", "Only those faces of La₂SiO₅ that have small cells were tried, so it may have one of lower energy.", "AlInAs₂ is a small ordered cell, which stands for a crystal whose mixed atoms are usually disordered. Its gap and band edges may differ from a random one's by a few tenths of an eV.", "Nothing tests how far the two crystals would react in time, or whether this interface could be grown. Other faces, endings or oxygen contents can give very different values."], "substrate": {"formula": "La2SiO5", "space_group": "P2_1/c", "lattice_lengths_A": [9.279, 7.502, 7.012], "face": "(10-1)", "cells_in_the_ending": 1, "outer_planes_before_relaxing": "O₂, O₃ at 0.4 Å, La₂Si at 1.0 Å, La₂Si at 1.3 Å", "on_the_relaxed_bare_face": "each element's outermost atom lies at a depth of 0.0 Å for O, 0.9 Å for La and 1.0 Å for Si", "hse06_gap_eV": 6.24, "r2scan_rvv10_gap_without_spin_orbit_coupling_eV": 5.07, "spin_orbit_coupling_included": true, "bare_ionisation_energy_eV": 6.96, "bare_electron_affinity_eV": 0.72}, "film": {"formula": "AlInAs2", "space_group": "P-4m2", "lattice_lengths_A": [4.14, 4.14, 5.898], "face": "(100)", "cells_in_the_ending": 1, "outer_planes_before_relaxing": "AlAs, InAs at 2.1 Å", "on_the_relaxed_bare_face": "each element's outermost atom lies at a depth of 0.0 Å for As, 0.8 Å for Al and 2.2 Å for In", "note": "The lattice lengths are the unstrained crystal's, and the bare levels the strained film's.", "hse06_gap_eV": 1.4, "r2scan_rvv10_gap_without_spin_orbit_coupling_eV": 1.22, "spin_orbit_coupling_included": true, "bare_ionisation_energy_eV": 5.43, "bare_electron_affinity_eV": 4.03}, "fit": "3 cells of AlInAs₂(100) on 1 of La₂SiO₅(10-1), with [011] along [010], in 72.6 Å² and 168 atoms; the film is strained by +4.1% and −4.8% in the plane and +0.2% along its normal", "values": {"valence_offset_eV": 3.23, "conduction_offset_eV": -1.61, "work_of_separation_J_per_m2": 1.25, "shortest_distance_across_A": 1.79, "interface_dipole_eV": 1.7, "alignment": "straddling (type I), with the lower conduction edge in AlInAs₂ and the higher valence edge in AlInAs₂"}, "standard_errors": {}, "definitions": {"valence_offset_eV": "The film's valence edge less the substrate's.", "conduction_offset_eV": "The film's conduction edge less the substrate's.", "work_of_separation_J_per_m2": "The energy to part the interface into two relaxed slabs, with the film still strained.", "shortest_distance_across_A": "The shortest distance between an atom of the substrate and one of the film.", "interface_dipole_eV": "How far joining raises the film's levels against the substrate's, from where a common vacuum level puts them."}, "search": ["the learned potential PET-MAD, with D3's dispersion, relaxed 64 placings of 2 pairs of endings, and has a work of separation of 1.29 J/m² for this one", "La₂SiO₅ ends, before relaxing and in one cell of its face, in O₂, O₃ at 0.4 Å, La₂Si at 1.0 Å, La₂Si at 1.3 Å", "AlInAs₂ ends, before relaxing and in one cell of its face, in AlAs, InAs at 2.1 Å", "AlInAs₂'s indices are on its ordered cell's axes, and its (100) is the (110) face of its parent zincblende"], "other_endings": ["in the same DFT with AlInAs₂ ending in InAs, AlAs at 2.1 Å, which ranks 0.41 J/m² behind: valence offset +2.82 eV, conduction offset −2.02 eV, dipole +1.15 eV and work of separation 0.84 J/m², with a bare ionisation energy of 5.30 eV for AlInAs₂ and In–O nearest across (its joined cell's furthest atom, of O, moved 0.71 Å)"], "bonding": "shortest distance across 1.79 Å (Al–O, the film's atom first); contacts within 1.17 times their covalent radii and 0.7 Å of both atoms' shortest: Al–O 4.1 per nm² at 1.79–1.89 Å, As–La 5.5 per nm² at 3.12–3.33 Å", "structure": {"cell_A": [[7.502, 0.0, 0.0], [0.0, 9.682, 0.0], [0.0, 0.0, 56.0]], "symbols": "O O O O O La La Si Si La La O O O O O O O O O O La La Si Si La La O O O O O O O O O O La La Si Si La La O O O O O O O O O O La La Si Si La La O O O O O O O O O O La La Si Si La La O O O O O O O O O O La La Si Si La La O O O O O In As Al As In As Al As In As Al As In As Al As In As Al As In As Al As In As Al As In As Al As In As Al As In As Al As In As Al As In As Al As In As Al As In As Al As In As Al As In As Al As In As Al As In As Al As", "substrate_atoms": 96, "positions_from_the_learned_potential_A": [[0.63, 5.78, 6.66], [3.93, 2.33, 6.93], [2.77, 9.48, 7.08], [5.67, 4.46, 7.21], [6.58, 9.47, 7.31], [2.7, 4.43, 7.5], [0.91, 8.07, 7.58], [6.99, 5.23, 7.7], [3.11, 1.22, 7.79], [4.74, 8.19, 7.99], [6.19, 2.09, 7.97], [2.89, 6.65, 8.28], [1.83, 2.0, 8.39], [6.57, 6.59, 8.55], [0.35, 4.16, 8.6], [4.26, 0.77, 8.91], [3.22, 4.27, 9.78], [7.19, 0.87, 10.08], [0.99, 8.15, 10.08], [5.61, 2.99, 10.25], [4.7, 7.98, 10.34], [1.1, 2.95, 10.59], [2.81, 6.58, 10.72], [4.33, 3.73, 10.87], [0.56, 9.49, 10.94], [6.57, 6.62, 11.08], [4.9, 0.58, 11.21], [0.97, 5.25, 11.49], [1.84, 0.55, 11.57], [4.74, 5.08, 11.7], [3.47, 2.67, 11.77], [6.97, 8.92, 12.03], [0.53, 2.81, 12.97], [4.03, 9.06, 13.23], [2.76, 6.65, 13.3], [5.65, 1.49, 13.43], [6.55, 6.49, 13.52], [2.6, 1.5, 13.8], [0.94, 5.1, 13.92], [6.92, 2.26, 14.05], [3.17, 8.0, 14.14], [4.69, 5.16, 14.27], [6.35, 8.77, 14.38], [2.8, 3.77, 14.67], [1.89, 8.77, 14.75], [6.51, 3.61, 14.89], [0.28, 1.21, 14.96], [4.28, 7.45, 15.22], [3.22, 1.35, 16.15], [7.22, 7.59, 16.41], [0.99, 5.19, 16.48], [5.61, 0.03, 16.62], [4.7, 5.03, 16.7], [1.15, 0.03, 16.99], [2.82, 3.64, 17.1], [4.34, 0.79, 17.23], [0.58, 6.54, 17.32], [6.57, 3.7, 17.45], [4.91, 7.3, 17.57], [0.95, 2.31, 17.86], [1.86, 7.31, 17.94], [4.74, 2.14, 18.07], [3.47, 9.42, 18.14], [6.97, 5.98, 18.4], [0.53, 9.56, 19.34], [4.06, 6.13, 19.6], [2.77, 3.75, 19.71], [5.6, 8.3, 19.81], [6.58, 3.57, 19.9], [2.64, 8.24, 20.22], [0.97, 2.13, 20.24], [6.91, 9.0, 20.41], [3.2, 5.1, 20.53], [4.7, 2.22, 20.63], [6.38, 5.8, 20.76], [2.86, 0.75, 21.06], [1.98, 5.93, 21.18], [6.55, 0.67, 21.27], [0.24, 7.84, 21.21], [4.36, 4.57, 21.57], [3.32, 8.15, 22.94], [7.24, 4.65, 22.98], [1.14, 2.41, 22.62], [5.62, 6.83, 23.23], [4.73, 2.18, 22.99], [1.04, 6.99, 23.4], [2.77, 0.79, 23.49], [4.47, 7.66, 23.99], [0.94, 3.72, 23.57], [6.66, 1.02, 23.78], [4.7, 4.49, 23.92], [0.78, 9.25, 23.52], [2.29, 4.56, 23.81], [5.04, 9.02, 24.79], [3.73, 6.6, 25.05], [0.47, 2.87, 24.93], [3.32, 3.56, 48.67], [0.95, 2.8, 49.34], [7.49, 3.39, 47.16], [5.11, 2.58, 47.08], [3.67, 3.32, 44.99], [1.09, 2.68, 45.03], [7.47, 3.37, 42.94], [5.1, 2.55, 42.94], [3.7, 3.33, 40.87], [1.13, 2.68, 40.87], [7.47, 3.37, 38.8], [5.1, 2.55, 38.8], [3.7, 3.33, 36.73], [1.13, 2.68, 36.72], [7.47, 3.37, 34.65], [5.1, 2.55, 34.65], [3.7, 3.33, 32.58], [1.13, 2.68, 32.58], [7.47, 3.41, 30.53], [5.11, 2.56, 30.51], [3.72, 3.29, 28.4], [1.13, 2.72, 28.5], [7.43, 3.48, 26.52], [5.06, 2.5, 26.28], [5.82, 6.79, 48.67], [3.45, 6.03, 49.34], [2.49, 6.62, 47.16], [0.11, 5.81, 47.08], [6.18, 6.55, 44.99], [3.6, 5.91, 45.03], [2.47, 6.59, 42.94], [0.1, 5.78, 42.94], [6.2, 6.56, 40.87], [3.63, 5.91, 40.87], [2.47, 6.59, 38.8], [0.1, 5.78, 38.8], [6.2, 6.56, 36.73], [3.63, 5.91, 36.72], [2.47, 6.59, 34.65], [0.1, 5.78, 34.65], [6.2, 6.56, 32.58], [3.63, 5.91, 32.58], [2.52, 6.59, 30.49], [0.14, 5.81, 30.51], [6.34, 6.56, 28.36], [3.76, 5.88, 28.47], [2.63, 6.78, 26.51], [0.2, 5.9, 26.23], [0.82, 0.34, 48.67], [5.95, 9.26, 49.34], [4.99, 0.16, 47.16], [2.61, 9.03, 47.08], [1.17, 0.1, 44.99], [6.1, 9.14, 45.03], [4.97, 0.14, 42.94], [2.6, 9.01, 42.94], [1.2, 0.1, 40.87], [6.13, 9.13, 40.87], [4.97, 0.14, 38.8], [2.6, 9.01, 38.8], [1.2, 0.1, 36.73], [6.13, 9.13, 36.72], [4.97, 0.14, 34.65], [2.6, 9.01, 34.65], [1.2, 0.1, 32.58], [6.13, 9.13, 32.58], [4.93, 0.14, 30.52], [2.57, 9.01, 30.5], [1.08, 0.15, 28.5], [6.05, 9.11, 28.45], [4.67, 0.03, 26.5], [2.31, 9.18, 26.35]], "relaxed_positions_A": [[0.63, 5.78, 6.66], [3.93, 2.33, 6.93], [2.77, 9.48, 7.08], [5.67, 4.46, 7.21], [6.58, 9.47, 7.31], [2.7, 4.43, 7.5], [0.91, 8.07, 7.58], [6.99, 5.23, 7.7], [3.11, 1.22, 7.79], [4.74, 8.19, 7.99], [6.19, 2.09, 7.97], [2.89, 6.65, 8.28], [1.83, 2.0, 8.39], [6.57, 6.59, 8.55], [0.35, 4.16, 8.6], [4.26, 0.77, 8.91], [3.22, 4.27, 9.78], [7.19, 0.87, 10.08], [0.99, 8.15, 10.08], [5.61, 2.99, 10.25], [4.7, 7.98, 10.34], [1.1, 2.95, 10.59], [2.81, 6.58, 10.72], [4.33, 3.73, 10.87], [0.56, 9.49, 10.94], [6.57, 6.62, 11.08], [4.9, 0.58, 11.21], [0.97, 5.25, 11.49], [1.84, 0.55, 11.57], [4.74, 5.08, 11.7], [3.47, 2.67, 11.77], [6.97, 8.92, 12.03], [0.53, 2.81, 12.97], [4.03, 9.06, 13.23], [2.76, 6.65, 13.3], [5.65, 1.49, 13.43], [6.55, 6.49, 13.52], [2.6, 1.5, 13.8], [0.94, 5.1, 13.92], [6.92, 2.26, 14.05], [3.17, 8.0, 14.14], [4.69, 5.16, 14.27], [6.35, 8.77, 14.38], [2.8, 3.77, 14.67], [1.89, 8.77, 14.75], [6.51, 3.61, 14.89], [0.28, 1.21, 14.96], [4.28, 7.45, 15.22], [3.22, 1.35, 16.15], [7.22, 7.59, 16.41], [0.99, 5.19, 16.48], [5.61, 0.03, 16.62], [4.7, 5.03, 16.7], [1.15, 0.03, 16.99], [2.82, 3.64, 17.1], [4.34, 0.79, 17.23], [0.58, 6.54, 17.32], [6.57, 3.7, 17.45], [4.91, 7.3, 17.57], [0.95, 2.31, 17.86], [1.86, 7.31, 17.94], [4.74, 2.14, 18.07], [3.47, 9.42, 18.14], [6.97, 5.98, 18.4], [0.53, 9.56, 19.34], [4.05, 6.14, 19.59], [2.75, 3.76, 19.7], [5.59, 8.29, 19.8], [6.59, 3.57, 19.89], [2.63, 8.24, 20.22], [0.96, 2.13, 20.24], [6.9, 9.0, 20.41], [3.19, 5.11, 20.52], [4.7, 2.24, 20.63], [6.38, 5.81, 20.77], [2.86, 0.76, 21.06], [1.96, 5.93, 21.17], [6.52, 0.67, 21.27], [0.24, 7.85, 21.22], [4.35, 4.57, 21.56], [3.32, 8.16, 22.93], [7.24, 4.65, 22.96], [1.13, 2.4, 22.62], [5.63, 6.83, 23.22], [4.72, 2.19, 22.98], [1.04, 6.99, 23.41], [2.78, 0.79, 23.5], [4.48, 7.66, 23.99], [0.93, 3.72, 23.57], [6.65, 1.02, 23.77], [4.68, 4.5, 23.92], [0.77, 9.25, 23.53], [2.28, 4.55, 23.81], [5.04, 9.03, 24.78], [3.73, 6.61, 25.04], [0.46, 2.87, 24.93], [3.33, 3.57, 48.69], [0.96, 2.81, 49.36], [7.5, 3.39, 47.18], [5.12, 2.58, 47.1], [3.68, 3.33, 45.01], [1.1, 2.69, 45.05], [7.48, 3.37, 42.96], [5.11, 2.56, 42.96], [3.7, 3.33, 40.89], [1.13, 2.68, 40.89], [7.48, 3.37, 38.82], [5.11, 2.56, 38.82], [3.7, 3.33, 36.75], [1.13, 2.68, 36.74], [7.48, 3.37, 34.67], [5.11, 2.56, 34.67], [3.7, 3.33, 32.6], [1.13, 2.68, 32.6], [7.48, 3.41, 30.55], [5.11, 2.57, 30.52], [3.71, 3.29, 28.41], [1.13, 2.72, 28.5], [7.42, 3.48, 26.52], [5.06, 2.51, 26.29], [5.83, 6.8, 48.69], [3.46, 6.03, 49.36], [2.49, 6.62, 47.18], [0.12, 5.81, 47.1], [6.18, 6.55, 45.01], [3.6, 5.91, 45.05], [2.48, 6.6, 42.96], [0.11, 5.79, 42.96], [6.2, 6.56, 40.89], [3.63, 5.91, 40.89], [2.48, 6.6, 38.82], [0.11, 5.79, 38.82], [6.2, 6.56, 36.75], [3.63, 5.91, 36.74], [2.48, 6.6, 34.67], [0.11, 5.79, 34.67], [6.2, 6.56, 32.6], [3.63, 5.91, 32.6], [2.52, 6.59, 30.51], [0.14, 5.82, 30.53], [6.35, 6.56, 28.37], [3.77, 5.88, 28.48], [2.64, 6.77, 26.51], [0.22, 5.9, 26.23], [0.82, 0.34, 48.69], [5.96, 9.26, 49.36], [5.0, 0.17, 47.18], [2.62, 9.04, 47.1], [1.18, 0.1, 45.01], [6.1, 9.14, 45.05], [4.98, 0.14, 42.96], [2.61, 9.01, 42.96], [1.2, 0.11, 40.89], [6.13, 9.14, 40.89], [4.98, 0.14, 38.82], [2.61, 9.01, 38.82], [1.2, 0.11, 36.75], [6.13, 9.14, 36.74], [4.98, 0.14, 34.67], [2.61, 9.01, 34.67], [1.2, 0.11, 32.6], [6.13, 9.14, 32.6], [4.95, 0.14, 30.54], [2.58, 9.02, 30.52], [1.09, 0.15, 28.52], [6.06, 9.12, 28.45], [4.68, 0.04, 26.5], [2.33, 9.17, 26.37]], "largest_force_eV_per_A": 0.078}, "run_times": ["structure search with the learned potential PET-MAD and D3 (168 atoms): 668 s on 16 vCPUs (AMD EPYC).", "r²SCAN+rVV10 potentials and edges of a bulk crystal in our DFT code, 2 runs (4 to 32 atoms): 4 to 19 s each on 16 vCPUs (AMD EPYC, Intel Xeon).", "HSE06 band edges of a bulk crystal in our DFT code (32 atoms): 12 s on 60 vCPUs (AMD EPYC).", "HSE06 band edges of a bulk crystal in our DFT code (4 atoms): 7 s on 16 vCPUs (AMD EPYC).", "r²SCAN+rVV10 relaxation of a slab in our DFT code, 5 runs (72 to 168 atoms): 71 to 345 s each on 16 vCPUs (AMD EPYC, Intel Xeon).", "r²SCAN+rVV10 single point of a slab in our DFT code, 5 runs (72 to 168 atoms): 44 to 174 s each on 16 vCPUs (AMD EPYC)."]}